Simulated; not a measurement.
{"material": "P4/nmm PrOBr(001) on P6₃/mmc MgMoN₂(10-12)", "family": "junctions of semiconductors and insulators", "design": {"substrate": "MgMoN2", "film": "PrOBr", "fit": 1}, "method": "One abrupt interface between two stoichiometric slabs in vacuum, at 0 K, with the film strained to the substrate. Indices are on the axes of each space group's standard setting. Each crystal was relaxed beforehand in r²SCAN+rVV10 in VASP. The learned potential PET-MAD ranked its faces and endings, and with D3 chose the arrangement, and but for magnetic metals and some other magnets set the film's thinning and inner displacements and each slab's far face, which DFT holds as they are. r²SCAN+rVV10 in our DFT code (PAW, 480 eV, dipole correction) relaxed up to 6 Å on each side of the interface, and the same atoms of each slab alone, for up to three pairs of endings. The values are those of the pair with the highest work of separation less the cost of its two cuts, which is the potential's less what the bare slabs gain in DFT. Band edges are those of the unstrained bulk crystals in HSE06, plus any spin–orbit shift from r²SCAN in VASP, lined up by the atoms' potentials in each slab's middle, and followed to the interface along any field there.", "check_against_measurements": {"summary": "The valence offsets were compared with published measurements on 103 pairs, whatever face was measured, and the conduction offsets on 40, many of them derived from measured gaps. They were 0.91 and 0.93 eV off (root mean square). Half of the valence offsets were within 0.38 eV, but 19 missed by over 1 eV, and the worst by 3.9 eV. Sorted afterwards, those with a face that is said to be made neutral by a partly filled plane, or with a warning of a field, did no better than predicting no change, and those with a gap of over 6 eV were about 1.2 eV off. The work and the dipole are unchecked. About a fifth of the library was added after this comparison: most of its magnets, ordered alloys and semimetals, every crystal of over 24 atoms, and those with Pr, Nd or a noble gas.", "properties": {"valence offset": {"bar": "missed, with a mean error in a change of 0.92 eV, against a bar of 0.35 and 1.76 for predicting no change", "least_change_taken_as_resolved": "0.95 eV"}, "conduction offset": {"bar": "missed, with a mean error in a change of 0.70 eV, against a bar of 0.35 and 1.42 for predicting no change", "least_change_taken_as_resolved": "0.95 eV"}}}, "warnings": ["The 4f electrons of Pr are held in the core, as for a trivalent atom, by pslibrary's PAW files with an added f projector that was set by agreement with VASP.", "In real PrOBr, 4f levels can lie inside this gap, which may then be narrower by over 1 eV, with a higher valence edge, and neither code has them.", "Nothing tests how far the two crystals would react in time, or whether this interface could be grown. Other faces, endings or oxygen contents can give very different values."], "caution": "Some of these results are doubtful; see the notes after them.", "substrate": {"formula": "MgMoN2", "space_group": "P6_3/mmc", "lattice_lengths_A": [2.906, 2.906, 10.504], "face": "(10-12)", "cells_in_the_ending": 1, "outer_planes_before_relaxing": "N, MoN at 1.1 Å, Mg₂N at 1.4 Å, Mo at 1.7 Å", "on_the_relaxed_bare_face": "each element's outermost atom lies at a depth of 0.0 Å for N, 1.0 Å for Mo and 1.0 Å for Mg", "hse06_gap_eV": 1.28, "r2scan_rvv10_gap_without_spin_orbit_coupling_eV": 0.87, "spin_orbit_coupling_included": true, "bare_ionisation_energy_eV": 4.61, "bare_electron_affinity_eV": 3.33}, "film": {"formula": "PrOBr", "space_group": "P4/nmm", "lattice_lengths_A": [4.102, 4.102, 7.367], "face": "(001)", "cells_in_the_ending": 1, "outer_planes_before_relaxing": "Br, Pr at 1.5 Å, O₂ at 2.7 Å", "on_the_relaxed_bare_face": "each element's outermost atom lies at a depth of 0.0 Å for Br, 1.6 Å for Pr and 2.8 Å for O", "note": "The lattice lengths are the unstrained crystal's, and the bare levels the strained film's.", "hse06_gap_eV": 5.38, "r2scan_rvv10_gap_without_spin_orbit_coupling_eV": 4.8, "spin_orbit_coupling_included": true, "bare_ionisation_energy_eV": 7.71, "bare_electron_affinity_eV": 2.34}, "fit": "4 cells of PrOBr(001) on 2 of MgMoN₂(10-12), with [110] along [1-210], in 67.7 Å² and 232 atoms; the film is strained by +0.4% and +0.2% in the plane and −0.2% along its normal", "values": {"valence_offset_eV": -3.0, "conduction_offset_eV": 1.09, "work_of_separation_J_per_m2": 0.65, "shortest_distance_across_A": 2.45, "interface_dipole_eV": 0.1, "alignment": "straddling (type I), with the lower conduction edge in MgMoN₂ and the higher valence edge in MgMoN₂"}, "standard_errors": {}, "definitions": {"valence_offset_eV": "The film's valence edge less the substrate's.", "conduction_offset_eV": "The film's conduction edge less the substrate's.", "work_of_separation_J_per_m2": "The energy to part the interface into two relaxed slabs, with the film still strained.", "shortest_distance_across_A": "The shortest distance between an atom of the substrate and one of the film.", "interface_dipole_eV": "How far joining raises the film's levels against the substrate's, from where a common vacuum level puts them."}, "search": ["the learned potential PET-MAD, with D3's dispersion, relaxed 32 placings, and has a work of separation of 0.71 J/m² for this one", "MgMoN₂ ends, before relaxing and in one cell of its face, in N, MoN at 1.1 Å, Mg₂N at 1.4 Å, Mo at 1.7 Å", "PrOBr ends, before relaxing and in one cell of its face, in Br, Pr at 1.5 Å, O₂ at 2.7 Å", "the potential has no spin, and was given La in place of Pr"], "other_endings": [], "bonding": "shortest distance across 2.45 Å (Pr–N, the film's atom first); contacts within 1.17 times their covalent radii and 0.7 Å of both atoms' shortest: Pr–N 3.0 per nm² at 2.45–2.68 Å, Br–Mg 4.4 per nm² at 2.62–2.71 Å, Br–Mo 3.0 per nm² at 2.71–3.08 Å", "structure": {"cell_A": [[5.813, 0.0, 0.0], [0.0, 11.648, 0.0], [0.0, 0.0, 60.48]], "symbols": "N Mo N Mg Mg N Mo N N Mo N Mg Mg N Mo N N Mo N Mg Mg N Mo N N Mo N Mg Mg N Mo N N Mo N Mg Mg N Mo N N Mo N Mg Mg N Mo N N Mo N Mg Mg N Mo N N Mo N Mg Mg N Mo N N Mo N Mg Mg N Mo N N Mo N Mg Mg N Mo N N Mo N Mg Mg N Mo N N Mo N Mg Mg N Mo N N Mo N Mg Mg N Mo N N Mo N Mg Mg N Mo N N Mo N Mg Mg N Mo N N Mo N Mg Mg N Mo N N Mo N Mg Mg N Mo N N Mo N Mg Mg N Mo N N Mo N Mg Mg N Mo N N Mo N Mg Mg N Mo N Br Pr O O Pr Br Br Pr O O Pr Br Br Pr O O Pr Br Br Pr O O Pr Br Br Pr O O Pr Br Br Pr O O Pr Br Br Pr O O Pr Br Br Pr O O Pr Br Br Pr O O Pr Br Br Pr O O Pr Br Br Pr O O Pr Br Br Pr O O Pr Br", "substrate_atoms": 160, "positions_from_the_learned_potential_A": [[1.45, 8.85, 7.89], [1.46, 10.31, 8.88], [5.81, 0.19, 8.86], [1.45, 1.77, 9.04], [5.81, 7.7, 8.95], [0.0, 3.38, 9.23], [1.46, 4.8, 9.65], [0.0, 9.61, 10.2], [1.46, 6.78, 10.35], [0.0, 11.52, 11.09], [1.46, 1.38, 11.23], [0.0, 2.89, 11.39], [1.45, 8.72, 11.41], [1.46, 4.5, 11.58], [0.0, 6.05, 11.75], [1.45, 10.71, 12.38], [0.0, 7.92, 12.73], [1.45, 0.94, 13.29], [0.0, 2.47, 13.48], [1.45, 4.03, 13.66], [0.0, 9.86, 13.66], [0.0, 5.6, 13.84], [1.45, 7.13, 14.04], [0.0, 0.14, 14.6], [1.45, 9.02, 14.99], [0.0, 2.03, 15.55], [1.45, 3.56, 15.75], [0.0, 5.12, 15.93], [1.45, 10.95, 15.93], [1.45, 6.69, 16.11], [0.0, 8.22, 16.31], [1.45, 1.23, 16.87], [-0.0, 10.11, 17.26], [1.45, 3.12, 17.82], [0.0, 4.64, 18.02], [1.45, 6.21, 18.2], [0.0, 0.39, 18.2], [-0.0, 7.78, 18.38], [1.45, 9.3, 18.58], [0.0, 2.31, 19.14], [1.45, 11.19, 19.53], [-0.0, 4.2, 20.09], [1.45, 5.73, 20.29], [0.0, 7.3, 20.47], [1.45, 1.47, 20.47], [1.45, 8.86, 20.65], [0.0, 10.39, 20.85], [1.45, 3.4, 21.41], [2.91, 0.63, 21.8], [1.45, 5.29, 22.36], [0.0, 6.82, 22.56], [1.45, 8.39, 22.74], [0.0, 2.56, 22.74], [2.91, 9.95, 22.92], [1.45, 11.48, 23.12], [0.0, 4.49, 23.68], [1.45, 1.72, 24.07], [2.91, 6.38, 24.63], [1.45, 7.91, 24.83], [0.0, 9.47, 25.01], [1.45, 3.65, 25.01], [1.45, 11.04, 25.18], [5.81, 0.92, 25.38], [1.45, 5.57, 25.95], [2.91, 2.81, 26.32], [1.45, 7.45, 26.9], [5.81, 9.0, 27.07], [1.46, 10.6, 27.26], [5.81, 4.75, 27.28], [2.9, 0.49, 27.44], [1.45, 1.99, 27.6], [0.0, 6.71, 28.27], [1.47, 3.91, 28.61], [2.91, 8.64, 29.01], [1.45, 10.06, 29.37], [5.81, 0.02, 29.58], [1.38, 5.83, 29.62], [1.45, 1.57, 29.7], [5.81, 3.19, 29.9], [2.9, 3.69, 31.52], [4.36, 8.85, 7.89], [4.36, 10.31, 8.88], [2.91, 0.19, 8.86], [4.36, 1.77, 9.04], [2.91, 7.7, 8.95], [2.91, 3.38, 9.23], [4.37, 4.8, 9.65], [2.91, 9.61, 10.2], [4.36, 6.78, 10.35], [2.91, 11.52, 11.09], [4.36, 1.38, 11.23], [2.91, 2.89, 11.39], [4.36, 8.72, 11.41], [4.36, 4.5, 11.58], [2.91, 6.05, 11.75], [4.36, 10.71, 12.38], [2.91, 7.92, 12.73], [4.36, 0.94, 13.29], [2.91, 2.47, 13.48], [4.36, 4.03, 13.66], [2.91, 9.86, 13.66], [2.91, 5.6, 13.84], [4.36, 7.13, 14.04], [2.91, 0.14, 14.6], [4.36, 9.02, 14.99], [2.91, 2.03, 15.55], [4.36, 3.56, 15.75], [2.91, 5.12, 15.93], [4.36, 10.95, 15.93], [4.36, 6.69, 16.11], [2.91, 8.22, 16.31], [4.36, 1.23, 16.87], [2.91, 10.11, 17.26], [4.36, 3.12, 17.82], [2.91, 4.64, 18.02], [4.36, 6.21, 18.2], [2.91, 0.39, 18.2], [2.91, 7.78, 18.38], [4.36, 9.3, 18.58], [2.91, 2.31, 19.14], [4.36, 11.19, 19.53], [2.91, 4.2, 20.09], [4.36, 5.73, 20.29], [2.91, 7.3, 20.47], [4.36, 1.47, 20.47], [4.36, 8.86, 20.65], [2.91, 10.39, 20.85], [4.36, 3.4, 21.41], [5.81, 0.63, 21.8], [4.36, 5.29, 22.36], [2.91, 6.82, 22.56], [4.36, 8.39, 22.74], [2.91, 2.56, 22.74], [5.81, 9.95, 22.92], [4.36, 11.48, 23.12], [2.91, 4.49, 23.68], [4.36, 1.72, 24.07], [5.81, 6.38, 24.63], [4.36, 7.91, 24.83], [2.91, 9.47, 25.01], [4.36, 3.65, 25.01], [4.36, 11.04, 25.18], [2.91, 0.92, 25.38], [4.36, 5.57, 25.95], [0.0, 2.81, 26.32], [4.36, 7.45, 26.9], [2.91, 9.01, 27.08], [4.36, 10.6, 27.26], [2.91, 4.76, 27.29], [5.81, 0.48, 27.44], [4.37, 1.99, 27.6], [2.91, 6.7, 28.29], [4.34, 3.91, 28.61], [0.0, 8.67, 29.03], [4.36, 10.06, 29.37], [2.91, 11.62, 29.66], [4.43, 5.83, 29.62], [4.36, 1.57, 29.7], [2.91, 3.0, 29.91], [5.81, 4.82, 30.83], [2.91, 8.37, 52.59], [2.91, 5.46, 50.99], [1.46, 6.91, 49.78], [4.37, 6.91, 49.79], [2.91, 8.37, 48.57], [2.91, 5.45, 47.07], [2.91, 8.37, 45.06], [2.91, 5.46, 43.57], [1.45, 6.91, 42.39], [4.36, 6.91, 42.39], [2.91, 8.36, 41.21], [2.91, 5.45, 39.71], [2.91, 8.37, 37.71], [2.91, 5.45, 36.09], [1.45, 6.89, 34.88], [4.38, 6.89, 34.88], [2.91, 8.48, 33.92], [2.91, 6.78, 31.51], [2.91, 2.54, 52.59], [2.91, 11.28, 50.99], [1.46, 1.09, 49.78], [4.37, 1.09, 49.79], [2.91, 2.54, 48.57], [2.91, 11.28, 47.07], [2.91, 2.54, 45.06], [2.91, 11.28, 43.57], [1.45, 1.08, 42.39], [4.36, 1.09, 42.39], [2.91, 2.54, 41.21], [2.91, 11.28, 39.71], [2.91, 2.54, 37.71], [2.91, 11.32, 36.36], [1.46, 1.08, 35.09], [4.36, 1.08, 35.09], [2.91, 2.5, 33.76], [2.91, 11.25, 32.32], [0.01, 11.28, 52.59], [0.01, 8.37, 50.99], [4.37, 9.82, 49.78], [1.46, 9.82, 49.79], [0.0, 11.28, 48.57], [0.0, 8.36, 47.07], [0.0, 11.28, 45.06], [0.0, 8.37, 43.57], [4.36, 9.82, 42.39], [1.46, 9.82, 42.39], [0.0, 11.28, 41.21], [0.0, 8.36, 39.71], [0.0, 11.28, 37.71], [0.01, 8.27, 36.24], [4.37, 9.82, 35.13], [1.45, 9.82, 35.13], [0.0, 11.24, 33.99], [0.0, 8.59, 32.13], [0.01, 5.45, 52.59], [0.01, 2.55, 50.99], [4.37, 4.0, 49.78], [1.46, 4.0, 49.79], [0.0, 5.45, 48.57], [0.0, 2.54, 47.07], [0.0, 5.45, 45.06], [0.0, 2.54, 43.57], [4.36, 4.0, 42.39], [1.46, 4.0, 42.39], [0.0, 5.45, 41.21], [0.0, 2.54, 39.71], [0.0, 5.45, 37.71], [0.0, 2.6, 36.18], [4.37, 4.03, 34.85], [1.45, 4.03, 34.85], [0.01, 5.42, 33.54], [0.0, 2.21, 32.42]], "relaxed_positions_A": [[1.45, 8.85, 7.89], [1.46, 10.31, 8.88], [5.81, 0.19, 8.86], [1.45, 1.77, 9.04], [5.81, 7.7, 8.95], [0.0, 3.38, 9.23], [1.46, 4.8, 9.65], [0.0, 9.61, 10.2], [1.46, 6.78, 10.35], [0.0, 11.52, 11.09], [1.46, 1.38, 11.23], [0.0, 2.89, 11.39], [1.45, 8.72, 11.41], [1.46, 4.5, 11.58], [0.0, 6.05, 11.75], [1.45, 10.71, 12.38], [0.0, 7.92, 12.73], [1.45, 0.94, 13.29], [0.0, 2.47, 13.48], [1.45, 4.03, 13.66], [0.0, 9.86, 13.66], [0.0, 5.6, 13.84], [1.45, 7.13, 14.04], [0.0, 0.14, 14.6], [1.45, 9.02, 14.99], [0.0, 2.03, 15.55], [1.45, 3.56, 15.75], [0.0, 5.12, 15.93], [1.45, 10.95, 15.93], [1.45, 6.69, 16.11], [0.0, 8.22, 16.31], [1.45, 1.23, 16.87], [0.0, 10.11, 17.26], [1.45, 3.12, 17.82], [0.0, 4.64, 18.02], [1.45, 6.21, 18.2], [0.0, 0.39, 18.2], [0.0, 7.78, 18.38], [1.45, 9.3, 18.58], [0.0, 2.31, 19.14], [1.45, 11.19, 19.53], [0.0, 4.2, 20.09], [1.45, 5.73, 20.29], [0.0, 7.3, 20.47], [1.45, 1.47, 20.47], [1.45, 8.86, 20.65], [0.0, 10.39, 20.85], [1.45, 3.4, 21.41], [2.91, 0.63, 21.8], [1.45, 5.29, 22.36], [0.0, 6.82, 22.56], [1.45, 8.39, 22.74], [0.0, 2.56, 22.74], [2.91, 9.95, 22.92], [1.45, 11.48, 23.12], [0.0, 4.49, 23.68], [1.45, 1.72, 24.07], [2.91, 6.38, 24.63], [1.45, 7.91, 24.83], [0.0, 9.47, 25.01], [1.45, 3.65, 25.01], [1.45, 11.05, 25.18], [5.81, 0.93, 25.38], [1.45, 5.58, 25.95], [2.91, 2.82, 26.33], [1.45, 7.46, 26.91], [5.81, 9.01, 27.08], [1.45, 10.61, 27.28], [5.81, 4.75, 27.3], [2.91, 0.5, 27.44], [1.45, 2.0, 27.63], [0.0, 6.72, 28.27], [1.45, 3.92, 28.65], [2.91, 8.67, 29.04], [1.46, 10.09, 29.38], [5.81, 0.03, 29.6], [1.38, 5.85, 29.66], [1.43, 1.59, 29.69], [5.81, 3.15, 29.91], [2.91, 3.57, 31.59], [4.36, 8.85, 7.89], [4.36, 10.31, 8.88], [2.91, 0.19, 8.86], [4.36, 1.77, 9.04], [2.91, 7.7, 8.95], [2.91, 3.38, 9.23], [4.37, 4.8, 9.65], [2.91, 9.61, 10.2], [4.36, 6.78, 10.35], [2.91, 11.52, 11.09], [4.36, 1.38, 11.23], [2.91, 2.89, 11.39], [4.36, 8.72, 11.41], [4.36, 4.5, 11.58], [2.91, 6.05, 11.75], [4.36, 10.71, 12.38], [2.91, 7.92, 12.73], [4.36, 0.94, 13.29], [2.91, 2.47, 13.48], [4.36, 4.03, 13.66], [2.91, 9.86, 13.66], [2.91, 5.6, 13.84], [4.36, 7.13, 14.04], [2.91, 0.14, 14.6], [4.36, 9.02, 14.99], [2.91, 2.03, 15.55], [4.36, 3.56, 15.75], [2.91, 5.12, 15.93], [4.36, 10.95, 15.93], [4.36, 6.69, 16.11], [2.91, 8.22, 16.31], [4.36, 1.23, 16.87], [2.91, 10.11, 17.26], [4.36, 3.12, 17.82], [2.91, 4.64, 18.02], [4.36, 6.21, 18.2], [2.91, 0.39, 18.2], [2.91, 7.78, 18.38], [4.36, 9.3, 18.58], [2.91, 2.31, 19.14], [4.36, 11.19, 19.53], [2.91, 4.2, 20.09], [4.36, 5.73, 20.29], [2.91, 7.3, 20.47], [4.36, 1.47, 20.47], [4.36, 8.86, 20.65], [2.91, 10.39, 20.85], [4.36, 3.4, 21.41], [5.81, 0.63, 21.8], [4.36, 5.29, 22.36], [2.91, 6.82, 22.56], [4.36, 8.39, 22.74], [2.91, 2.56, 22.74], [5.81, 9.95, 22.92], [4.36, 11.48, 23.12], [2.91, 4.49, 23.68], [4.36, 1.72, 24.07], [5.81, 6.38, 24.63], [4.36, 7.91, 24.83], [2.91, 9.47, 25.01], [4.36, 3.65, 25.01], [4.36, 11.05, 25.18], [2.91, 0.93, 25.38], [4.36, 5.58, 25.95], [0.0, 2.82, 26.33], [4.36, 7.46, 26.91], [2.91, 9.01, 27.08], [4.36, 10.61, 27.28], [2.91, 4.76, 27.33], [5.81, 0.49, 27.44], [4.36, 2.0, 27.63], [2.91, 6.72, 28.3], [4.36, 3.92, 28.65], [0.0, 8.69, 29.07], [4.35, 10.09, 29.38], [2.91, 11.65, 29.69], [4.44, 5.85, 29.66], [4.38, 1.59, 29.69], [2.91, 3.01, 29.94], [5.81, 4.86, 30.87], [2.91, 8.34, 52.54], [2.91, 5.44, 50.94], [1.46, 6.89, 49.73], [4.37, 6.89, 49.73], [2.91, 8.34, 48.52], [2.91, 5.43, 47.01], [2.91, 8.34, 45.0], [2.91, 5.43, 43.51], [1.45, 6.89, 42.33], [4.36, 6.89, 42.33], [2.91, 8.34, 41.15], [2.91, 5.43, 39.66], [2.91, 8.34, 37.65], [2.91, 5.43, 36.01], [1.44, 6.87, 34.84], [4.37, 6.87, 34.84], [2.91, 8.45, 33.9], [2.91, 6.63, 31.63], [2.91, 2.52, 52.54], [2.91, 11.26, 50.94], [1.46, 1.07, 49.73], [4.37, 1.06, 49.73], [2.91, 2.52, 48.52], [2.91, 11.25, 47.01], [2.91, 2.52, 45.0], [2.91, 11.26, 43.51], [1.45, 1.06, 42.33], [4.36, 1.06, 42.33], [2.91, 2.52, 41.15], [2.91, 11.25, 39.66], [2.91, 2.52, 37.65], [2.91, 11.28, 36.31], [1.45, 1.05, 35.08], [4.36, 1.05, 35.08], [2.91, 2.46, 33.78], [2.91, 11.23, 32.36], [0.0, 11.25, 52.54], [0.01, 8.35, 50.94], [4.37, 9.8, 49.73], [1.46, 9.8, 49.73], [0.0, 11.26, 48.52], [0.0, 8.34, 47.01], [0.0, 11.25, 45.0], [0.0, 8.34, 43.51], [4.36, 9.8, 42.33], [1.46, 9.8, 42.33], [0.0, 11.25, 41.15], [0.0, 8.34, 39.66], [0.0, 11.25, 37.65], [0.0, 8.24, 36.16], [4.36, 9.79, 35.11], [1.45, 9.79, 35.11], [0.0, 11.22, 34.0], [0.0, 8.62, 32.14], [0.0, 5.43, 52.54], [0.01, 2.52, 50.94], [4.37, 3.98, 49.73], [1.46, 3.97, 49.73], [0.0, 5.43, 48.52], [0.0, 2.52, 47.01], [0.0, 5.43, 45.0], [0.0, 2.52, 43.51], [4.36, 3.97, 42.33], [1.46, 3.98, 42.33], [0.0, 5.43, 41.15], [0.0, 2.52, 39.66], [0.0, 5.43, 37.65], [0.0, 2.59, 36.11], [4.37, 4.01, 34.82], [1.45, 4.01, 34.82], [0.0, 5.38, 33.49], [0.0, 2.15, 32.42]], "largest_force_eV_per_A": 0.04}, "notes_on_the_results": {"warnings": ["Alone, the slab of MgMoN₂ has states deep in its gap, as a face that isn't fully reconstructed does. Its bare levels, the dipole and the work may therefore be far from a real surface's, and so may the line-up where the crystals hardly bond.", "The joined cell has next to no gap in r²SCAN, so the offsets depend on how the states there are filled.", "The joined cell has rearranged, moving an atom of N in MgMoN₂ by 1.6 Å and an atom of Br in PrOBr by 1.4 Å, and another search could end elsewhere.", "The crystals have begun to react or mix, and the values include that. These atoms have lost at least half of their shortest bonds to their own crystal, and are bonded to the other: 1 N of MgMoN₂ (from Mg to Pr)."]}, "run_times": ["structure search with the learned potential PET-MAD and D3 (232 atoms): 598 s on 16 vCPUs (AMD EPYC).", "r²SCAN+rVV10 potentials and edges of a bulk crystal in our DFT code, 2 runs (6 to 8 atoms): 4 to 11 s each on 16 vCPUs (AMD EPYC).", "HSE06 band edges of a bulk crystal in our DFT code (8 atoms): 5 s on 16 vCPUs (AMD EPYC).", "HSE06 band edges of a bulk crystal in our DFT code (6 atoms): 23 s on 16 vCPUs (AMD EPYC).", "r²SCAN+rVV10 relaxation of a slab in our DFT code, 3 runs (72 to 232 atoms): 100 to 1,060 s each on 16 vCPUs (AMD EPYC, Intel Xeon).", "r²SCAN+rVV10 single point of a slab in our DFT code, 3 runs (72 to 232 atoms): 76 to 409 s each on 16 vCPUs (Intel Xeon)."]}